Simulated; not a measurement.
{"material": "P2₁3 RuSi(100) on Fm-3m BaSe(100)", "family": "junctions of semiconductors and insulators", "design": {"substrate": "BaSe", "film": "RuSi", "fit": 1}, "method": "One abrupt interface between two stoichiometric slabs in vacuum, at 0 K, with the film strained to the substrate. Indices are on the axes of each space group's standard setting. Each crystal was relaxed beforehand in r²SCAN+rVV10 in VASP. The learned potential PET-MAD ranked its faces and endings, and with D3 chose the arrangement, and but for magnetic metals and some other magnets set the film's thinning and inner displacements and each slab's far face, which DFT holds as they are. r²SCAN+rVV10 in our DFT code (PAW, 480 eV, dipole correction) relaxed up to 6 Å on each side of the interface, and the same atoms of each slab alone, for up to three pairs of endings. The values are those of the pair with the highest work of separation less the cost of its two cuts, which is the potential's less what the bare slabs gain in DFT. Band edges are those of the unstrained bulk crystals in HSE06, plus any spin–orbit shift from r²SCAN in VASP, lined up by the atoms' potentials in each slab's middle, and followed to the interface along any field there.", "check_against_measurements": {"summary": "The valence offsets were compared with published measurements on 103 pairs, whatever face was measured, and the conduction offsets on 40, many of them derived from measured gaps. They were 0.91 and 0.93 eV off (root mean square). Half of the valence offsets were within 0.38 eV, but 19 missed by over 1 eV, and the worst by 3.9 eV. Sorted afterwards, those with a face that is said to be made neutral by a partly filled plane, or with a warning of a field, did no better than predicting no change, and those with a gap of over 6 eV were about 1.2 eV off. The work and the dipole are unchecked. About a fifth of the library was added after this comparison: most of its magnets, ordered alloys and semimetals, every crystal of over 24 atoms, and those with Pr, Nd or a noble gas.", "properties": {"valence offset": {"bar": "missed, with a mean error in a change of 0.92 eV, against a bar of 0.35 and 1.76 for predicting no change", "least_change_taken_as_resolved": "0.95 eV"}, "conduction offset": {"bar": "missed, with a mean error in a change of 0.70 eV, against a bar of 0.35 and 1.42 for predicting no change", "least_change_taken_as_resolved": "0.95 eV"}}}, "known_limit": "Our DFT code often warns that a k-mesh, which is shifted off Γ, lacks the crystal's symmetry. For 107 bulk crystals with that warning, the HSE06 gaps were within 0.1 eV of VASP's. Its effect on the slabs is untested.", "warnings": ["Nothing tests how far the two crystals would react in time, or whether this interface could be grown. Other faces, endings or oxygen contents can give very different values."], "caution": "Some of these results are doubtful; see the notes after them.", "substrate": {"formula": "BaSe", "space_group": "Fm-3m", "lattice_lengths_A": [6.609, 6.609, 6.609], "face": "(100)", "cells_in_the_ending": 1, "outer_planes_before_relaxing": "BaSe, BaSe at 3.3 Å", "on_the_relaxed_bare_face": "each element's outermost atom lies at a depth of 0.0 Å for Se and 0.0 Å for Ba", "hse06_gap_eV": 2.67, "r2scan_rvv10_gap_without_spin_orbit_coupling_eV": 2.31, "spin_orbit_coupling_included": true, "bare_ionisation_energy_eV": 4.76, "bare_electron_affinity_eV": 2.1}, "film": {"formula": "RuSi", "space_group": "P2_13", "lattice_lengths_A": [4.701, 4.701, 4.701], "face": "(100)", "cells_in_the_ending": 1, "outer_planes_before_relaxing": "RuSi, RuSi at 1.1 Å, RuSi at 2.4 Å", "on_the_relaxed_bare_face": "each element's outermost atom lies at a depth of 0.0 Å for Ru and 0.0 Å for Si", "note": "The lattice lengths are the unstrained crystal's, and the bare levels the strained film's.", "hse06_gap_eV": 0.7, "r2scan_rvv10_gap_without_spin_orbit_coupling_eV": 0.3, "spin_orbit_coupling_included": true, "bare_ionisation_energy_eV": 4.97, "bare_electron_affinity_eV": 4.27}, "fit": "1 cell of RuSi(100) on 1 of BaSe(100), with [001] along [011], in 21.8 Å² and 52 atoms; the film is strained by −0.6% and −0.6% in the plane and +0.9% along its normal", "values": {"valence_offset_eV": 1.11, "conduction_offset_eV": -0.86, "work_of_separation_J_per_m2": 1.58, "shortest_distance_across_A": 2.54, "interface_dipole_eV": 1.32, "alignment": "straddling (type I), with the lower conduction edge in RuSi and the higher valence edge in RuSi"}, "standard_errors": {}, "definitions": {"valence_offset_eV": "The film's valence edge less the substrate's.", "conduction_offset_eV": "The film's conduction edge less the substrate's.", "work_of_separation_J_per_m2": "The energy to part the interface into two relaxed slabs, with the film still strained.", "shortest_distance_across_A": "The shortest distance between an atom of the substrate and one of the film.", "interface_dipole_eV": "How far joining raises the film's levels against the substrate's, from where a common vacuum level puts them."}, "search": ["the learned potential PET-MAD, with D3's dispersion, relaxed 32 placings, and has a work of separation of 1.75 J/m² for this one", "BaSe ends, before relaxing and in one cell of its face, in BaSe, BaSe at 3.3 Å", "RuSi ends, before relaxing and in one cell of its face, in RuSi, RuSi at 1.1 Å, RuSi at 2.4 Å", "RuSi is chiral, and the search may have laid it in either hand"], "other_endings": [], "bonding": "shortest distance across 2.54 Å (Ru–Se, the film's atom first); contacts within 1.17 times their covalent radii and 0.7 Å of both atoms' shortest: Ru–Se 4.6 per nm² at 2.54 Å, Si–Ba 4.6 per nm² at 3.30 Å, Ru–Ba 4.6 per nm² at 3.57 Å", "structure": {"cell_A": [[4.673, 0.0, 0.0], [0.0, 4.673, 0.0], [0.0, 0.0, 56.0]], "symbols": "Ba Se Ba Se Ba Se Ba Se Ba Se Ba Se Ru Si Si Ru Ru Si Si Ru Ru Si Si Ru Ru Si Si Ru Ru Si Si Ru Ru Si Si Ru Ru Si Si Ru Ru Si Si Ru Ru Si Si Ru Ru Si Si Ru", "substrate_atoms": 12, "positions_from_the_learned_potential_A": [[2.34, 2.34, 7.52], [0.0, 0.01, 7.49], [0.0, 0.01, 10.75], [2.34, 2.34, 10.75], [2.34, 2.34, 14.07], [0.0, 0.0, 14.07], [0.0, 0.0, 17.37], [2.34, 2.34, 17.37], [2.35, 2.33, 20.68], [0.01, 4.67, 20.66], [0.06, 4.66, 24.03], [2.32, 2.32, 23.85], [4.38, 1.44, 48.51], [0.5, 3.74, 48.47], [2.01, 1.5, 47.78], [2.86, 3.76, 47.61], [0.6, 0.1, 46.28], [4.31, 2.35, 46.26], [2.81, 4.66, 45.39], [1.84, 2.47, 45.25], [4.16, 1.38, 44.02], [0.46, 3.84, 43.86], [1.96, 1.51, 43.05], [2.94, 3.7, 42.89], [0.6, 0.16, 41.66], [4.3, 2.35, 41.49], [2.8, 0.01, 40.68], [1.83, 2.49, 40.52], [4.16, 1.36, 39.28], [0.46, 3.84, 39.12], [1.96, 1.51, 38.31], [2.94, 3.7, 38.14], [0.6, 0.16, 36.91], [4.3, 2.35, 36.75], [2.8, 0.01, 35.94], [1.83, 2.49, 35.77], [4.16, 1.36, 34.54], [0.46, 3.84, 34.38], [1.96, 1.51, 33.57], [2.94, 3.7, 33.4], [0.6, 0.16, 32.17], [4.3, 2.35, 32.0], [2.8, 0.02, 31.2], [1.83, 2.48, 31.05], [4.16, 1.38, 29.81], [0.47, 3.87, 29.68], [1.95, 1.56, 28.78], [2.94, 3.74, 28.77], [0.52, 0.14, 27.46], [4.38, 2.41, 27.18], [2.83, 0.19, 26.68], [2.08, 2.53, 26.35]], "relaxed_positions_A": [[2.34, 2.34, 7.52], [0.0, 0.01, 7.49], [0.0, 0.01, 10.75], [2.34, 2.34, 10.75], [2.34, 2.34, 14.07], [0.0, 0.0, 14.07], [0.0, 0.0, 17.37], [2.34, 2.34, 17.37], [2.33, 2.35, 20.64], [-0.01, 4.69, 20.67], [0.01, 4.71, 24.0], [2.28, 2.38, 23.84], [4.39, 1.43, 48.58], [0.52, 3.73, 48.54], [2.03, 1.49, 47.85], [2.88, 3.75, 47.68], [0.62, 0.09, 46.35], [4.32, 2.34, 46.33], [2.83, 4.66, 45.46], [1.85, 2.47, 45.32], [4.18, 1.37, 44.09], [0.47, 3.83, 43.93], [1.97, 1.5, 43.13], [2.95, 3.69, 42.96], [0.61, 0.15, 41.73], [4.32, 2.34, 41.56], [2.82, 0.0, 40.75], [1.84, 2.48, 40.59], [4.18, 1.35, 39.36], [0.47, 3.83, 39.19], [1.97, 1.5, 38.38], [2.95, 3.69, 38.22], [0.61, 0.15, 36.98], [4.32, 2.34, 36.82], [2.82, 0.0, 36.01], [1.84, 2.48, 35.85], [4.18, 1.35, 34.61], [0.47, 3.83, 34.45], [1.97, 1.5, 33.64], [2.95, 3.69, 33.47], [0.61, 0.15, 32.24], [4.32, 2.34, 32.07], [2.81, 0.0, 31.25], [1.84, 2.47, 31.12], [4.19, 1.37, 29.89], [0.51, 3.86, 29.72], [1.99, 1.52, 28.83], [2.96, 3.72, 28.84], [0.52, 0.15, 27.53], [4.38, 2.41, 27.24], [2.81, 0.13, 26.72], [2.08, 2.49, 26.37]], "largest_force_eV_per_A": 0.057}, "notes_on_the_results": {"warnings": ["Alone, the slab of RuSi has states deep in its gap, as a face that isn't fully reconstructed does. Its bare levels, the dipole and the work may therefore be far from a real surface's, and so may the line-up where the crystals hardly bond.", "The joined cell has next to no gap in r²SCAN, so the offsets depend on how the states there are filled."]}, "run_times": ["structure search with the learned potential PET-MAD and D3 (52 atoms): 75 s on 16 vCPUs (AMD EPYC).", "r²SCAN+rVV10 potentials and edges of a bulk crystal in our DFT code, 2 runs (2 to 8 atoms): 6 to 7 s each on 16 vCPUs (AMD EPYC, Intel Xeon).", "HSE06 band edges of a bulk crystal in our DFT code, 2 runs (2 to 8 atoms): 6 to 9 s each on 16 vCPUs (AMD EPYC).", "r²SCAN+rVV10 relaxation of a slab in our DFT code, 3 runs (12 to 52 atoms): 20 to 185 s each on 16 vCPUs (Intel Xeon).", "r²SCAN+rVV10 single point of a slab in our DFT code, 3 runs (12 to 52 atoms): 22 to 147 s each on 16 vCPUs (Intel Xeon)."]}